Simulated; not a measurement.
{"formula": "BaAg2Si2", "space_group": "P4/nmm", "property": "orbital make-up of the electronic states", "method": {"name": "r²SCAN, with Löwdin's projections of the states", "program": "our DFT code", "known_error": "In our tests on 61 crystals, our DFT code and VASP agreed within 0.05 eV on a centre and 1 point on a share nine times in ten, but another choice of orbitals often changes a share by 10 to 60% of itself, and typically moves a centre by 0.1 eV, or by 0.3 for an early metal's d and 0.7 for a metal's p."}, "notes": ["Our DFT code projects the states on free atoms' orbitals, made orthogonal by Löwdin's method, and our own script averages over energy, so counts and shares are approximate.", "A shell's centre is the mean energy of the middle 80% of its filled states, over all its element's atoms, and its marks are the means around their 10% and 90% points. Its count includes its share of the bonds, so a formally empty shell has one too.", "Energies are from the Fermi level, and states are counted down to −12 eV, or −17 for Ba 5p and Si 3p. A shell may have gaps between its marks, so its centre is a mean and needn't be a level. Weight in a distant band can pull a mark far out, and the centre too.", "Densities of states are of both spins, and are converged to about 5%, except beside narrow peaks and in dips. Those at the Fermi level are averaged over about 0.1 eV, so beside a steep edge they take in its tail.", "The rest of the states lies in shells that aren't named, such as most elements' outer s, or in no orbital, as between the atoms. Most metals' empty p shells aren't projected on, so their neighbours' counts and shares take in part of that weight.", "The empty d shell of Ba is projected on for the shares, and not for the counts.", "The d shell of Ba is wide enough to take in part of the neighbours' states, so its weight at the Fermi level can be too high.", "These states are calculated without spin–orbit coupling, which would split Ba 5p."], "caution": "The crystal's structure or ground state is in some doubt; see the notes after the results.", "values": {"filled_shells": {"Ba 5p": {"electrons_per_atom": 6.0, "centre_eV": -13.17, "lower_mark_eV": -13.3, "upper_mark_eV": -12.0}, "Ag 4d": {"electrons_per_atom": 9.7, "centre_eV": -5.24, "lower_mark_eV": -6.1, "upper_mark_eV": -4.1}, "Si 3p": {"electrons_per_atom": 3.3, "centre_eV": -2.44, "lower_mark_eV": -6.2, "upper_mark_eV": -0.4}}, "states_at_the_fermi_level_per_eV_per_atom": 0.43, "mean_states_per_eV_per_atom_in_ranges_from_the_fermi_level": {"−1.5 to 0 eV": 0.54, "−0.3 to 0 eV": 0.48, "0 to 0.3 eV": 0.44, "0 to 1.5 eV": 0.32}, "shares_at_the_fermi_level_percent": {"Si 3p": 56, "Ba 5d": 21, "Ag 4d": 9, "the rest": 14}, "states_at_the_fermi_level_per_eV_per_atom_of_its_element": {"Ba 5d": 0.44, "Ag 4d": 0.1, "Si 3p": 0.6}}, "structure": {"origin_choice": 2, "cell": {"a": 4.512, "c": 10.784}, "sites": [["Ba", "2c", 0.25, 0.25, 0.2509], ["Ag", "2a", 0.75, 0.25, 0], ["Ag", "2c", 0.25, 0.25, 0.6247], ["Si", "2b", 0.75, 0.25, 0.5], ["Si", "2c", 0.25, 0.25, 0.8741]], "relaxed_in": "r²SCAN", "starting_structure": "a guess, made by putting other elements into a structure that a learned potential had relaxed, and scaling its cell"}, "ground_state": {"method": "r²SCAN", "program": "our DFT code", "energy_above_hull_meV_per_atom": 154, "magnetic_order": "none"}, "notes_on_the_results": {"notes": ["Within 1.5 eV of the Fermi level the density of states, per eV and atom and averaged over about 0.1 eV, is highest (0.62) at −0.85 eV. It stays above half of that from −2.68 to +0.72 eV, which reaches beyond those 1.5 eV. Within 1.5 eV of the Fermi level it is lowest (0.16) at the upper end of that range.", "The remaining notes are on the crystal's structure and ground state.", "Another structure of this formula, one built by analogy with a form of BaAg₂Ge₂, in space group I4/mmm, lies 112 meV per atom below the crystal."]}, "run_times": {"this_property": ["Our DFT code, r²SCAN single point with density of states, 2 runs (10 atoms, 256 k-points, 1,350-point k-mesh for the density of states): 12 to 15 s each on 16 vCPUs (AMD EPYC).", "Of these, the runs added for the analysis of the shells (methods run: r²SCAN) used 3.2 vCPU-minutes.", "Of these, the runs added for the analysis of the Fermi level (methods run: r²SCAN) used 4.0 vCPU-minutes.", "A calculation may also rest on runs that weren't added for it."]}}